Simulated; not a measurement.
{"series": "Adsorption of the methylaluminium chlorides on Ge(100)-(2×1), with one H on each dimer atom, beyond DFT", "what_changes": "the number of Cl", "about": "These values are gathered from the members' own records, and the series may have further members that aren't given here. A pair of members is compared in the methods that have both. The methods disagree on it if two put it in opposite orders, each by more than any stated margin, and it's otherwise too close to tell if one is within that margin. Signs are counted likewise. A percentage is null where the mean size is within the margin. Agreement between methods doesn't show that they're right.", "quantities": [{"quantity": "adsorption energy, in eV", "methods_and_checks": ["Plane-wave PAW DFT, with one adsorbate in a periodic slab's cell. A learned potential proposed the poses, r²SCAN+rVV10 relaxed the best, and the other functionals took its lowest structure, which they relaxed again on metals and left as it was elsewhere, so another form may be lower in them. Each value is for the lowest structure found in which the adsorbate stays whole, counted from the clean slab and the free adsorbate, and is negative for binding. A member that reacted in every start, or in effect in its lowest structure, is missing. Reactions weren't searched for and no barrier was calculated, so a member with no remark on a lower product may be only metastable too. Members can also differ in their cell, as each one's coverage shows, and unlike surfaces in their slab's thickness and in how fully they're ended. The methods beyond DFT are single points on r²SCAN+rVV10's structures. The RPA takes the whole slab and PBEsol's orbitals, and rSE adds renormalised single excitations. A CCSD(T)-corrected value is RPA+rSE's on the slab, or failing that r²SCAN+rVV10's, plus CCSD(T)'s difference from it on a capped cluster."], "members": [{"member": "AlMe3", "note": "0.8 per nm²; Al partly bonded to the surface's H at 1.98 Å; counted from the monomer, though its vapour can be largely dimers; in r²SCAN+rVV10 its class is unchecked against measurements; in RPA+rSE its class is unchecked against measurements", "RPA+rSE": -0.6, "RPA": -0.45, "r²SCAN+rVV10": -0.58, "rev-vdW-DF2": -0.51, "RPBE-D3": -0.5, "HSE06-D3": -0.71, "ωB97M-V": -0.62}, {"member": "AlMe2Cl", "note": "0.8 per nm²; Al partly bonded to the surface's H at 1.90 Å; counted from the monomer, though its vapour can be largely dimers; in r²SCAN+rVV10 its class is unchecked against measurements; in RPA+rSE its class is unchecked against measurements", "RPA+rSE": -0.7, "RPA": -0.55, "r²SCAN+rVV10": -0.68, "rev-vdW-DF2": -0.6, "RPBE-D3": -0.6, "HSE06-D3": -0.82, "ωB97M-V": -0.72}, {"member": "AlCl3", "note": "0.8 per nm²; Al bonded to the surface's H at 1.78 Å; counted from the monomer, though its vapour can be largely dimers; in r²SCAN+rVV10 its class is unchecked against measurements; in RPA+rSE its class is unchecked against measurements", "RPA+rSE": -0.9, "RPA": -0.75, "r²SCAN+rVV10": -0.87, "rev-vdW-DF2": -0.79, "RPBE-D3": -0.8, "HSE06-D3": -1.05, "ωB97M-V": -0.91}], "agreement": {"margin": 0.05, "all methods": {"on_each_member's_sign": {"agree": 3, "disagree": 0}, "on_each_pair's_order": {"agree": 3, "disagree": 0}}, "RPA against RPA+rSE": {"on_each_member's_sign": {"agree": 3, "disagree": 0}, "on_each_pair's_order": {"agree": 3, "disagree": 0}, "mean_difference": 0.15, "mean_absolute_difference_as_percent_of_the_mean_size": 20.5, "mean_absolute_difference_in_changes_between_members_as_percent_of_their_mean_size": 0.0}, "r²SCAN+rVV10 against RPA+rSE": {"on_each_member's_sign": {"agree": 3, "disagree": 0}, "on_each_pair's_order": {"agree": 3, "disagree": 0}, "mean_difference": 0.0233, "mean_absolute_difference_as_percent_of_the_mean_size": 3.2, "mean_absolute_difference_in_changes_between_members_as_percent_of_their_mean_size": 3.3}, "rev-vdW-DF2 against RPA+rSE": {"on_each_member's_sign": {"agree": 3, "disagree": 0}, "on_each_pair's_order": {"agree": 3, "disagree": 0}, "mean_difference": 0.1, "mean_absolute_difference_as_percent_of_the_mean_size": 13.6, "mean_absolute_difference_in_changes_between_members_as_percent_of_their_mean_size": 6.7}, "RPBE-D3 against RPA+rSE": {"on_each_member's_sign": {"agree": 3, "disagree": 0}, "on_each_pair's_order": {"agree": 3, "disagree": 0}, "mean_difference": 0.1, "mean_absolute_difference_as_percent_of_the_mean_size": 13.6, "mean_absolute_difference_in_changes_between_members_as_percent_of_their_mean_size": 0.0}, "HSE06-D3 against RPA+rSE": {"on_each_member's_sign": {"agree": 3, "disagree": 0}, "on_each_pair's_order": {"agree": 3, "disagree": 0}, "mean_difference": -0.127, "mean_absolute_difference_as_percent_of_the_mean_size": 17.3, "mean_absolute_difference_in_changes_between_members_as_percent_of_their_mean_size": 13.3}, "ωB97M-V against RPA+rSE": {"on_each_member's_sign": {"agree": 3, "disagree": 0}, "on_each_pair's_order": {"agree": 3, "disagree": 0}, "mean_difference": -0.0167, "mean_absolute_difference_as_percent_of_the_mean_size": 2.3, "mean_absolute_difference_in_changes_between_members_as_percent_of_their_mean_size": 3.3}}}]}